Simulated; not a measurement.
{"material": "C2/m Ga₂O₃(100) on Pm-3m CsPbBr₃(100)", "family": "junctions of semiconductors and insulators", "design": {"substrate": "CsPbBr3 Pm-3m", "film": "Ga2O3", "fit": 1}, "method": "One abrupt interface between two stoichiometric slabs in vacuum, at 0 K, with the film strained to the substrate. Indices are on the axes of each space group's standard setting. Each crystal was relaxed beforehand in r²SCAN+rVV10 in VASP. The learned potential PET-MAD ranked its faces and endings, and with D3 chose the arrangement, and but for magnetic metals and some other magnets set the film's thinning and inner displacements and each slab's far face, which DFT holds as they are. r²SCAN+rVV10 in our DFT code (PAW, 480 eV, dipole correction) relaxed up to 6 Å on each side of the interface, and the same atoms of each slab alone, for up to three pairs of endings. The values are those of the pair with the highest work of separation less the cost of its two cuts, which is the potential's less what the bare slabs gain in DFT. Band edges are those of the unstrained bulk crystals in HSE06, plus any spin–orbit shift, lined up by the atoms' potentials in each slab's middle, and followed to the interface along any field there. The spin–orbit shifts of CsPbBr₃ are HSE06's own, on that build. They're how far the whole zone's edges move, against the mean potential, when the coupling is turned on. The spin–orbit shifts of Ga₂O₃ are from r²SCAN in VASP.", "check_against_measurements": {"summary": "The valence offsets were compared with published measurements on 103 pairs, whatever face was measured, and the conduction offsets on 40, many of them derived from measured gaps. They were 0.91 and 0.93 eV off (root mean square). Half of the valence offsets were within 0.38 eV, but 19 missed by over 1 eV, and the worst by 3.9 eV. Sorted afterwards, those with a face that is said to be made neutral by a partly filled plane, or with a warning of a field, did no better than predicting no change, and those with a gap of over 6 eV were about 1.2 eV off. The work and the dipole are unchecked. About a fifth of the library was added after this comparison: most of its magnets, ordered alloys and semimetals, every crystal of over 24 atoms, and those with Pr, Nd or a noble gas.", "properties": {"valence offset": {"bar": "missed, with a mean error in a change of 0.92 eV, against a bar of 0.35 and 1.76 for predicting no change", "least_change_taken_as_resolved": "0.95 eV"}, "conduction offset": {"bar": "missed, with a mean error in a change of 0.70 eV, against a bar of 0.35 and 1.42 for predicting no change", "least_change_taken_as_resolved": "0.95 eV"}}}, "known_limit": "Our DFT code often warns that a k-mesh, which is shifted off Γ, lacks the crystal's symmetry. For 107 bulk crystals with that warning, the HSE06 gaps were within 0.1 eV of VASP's. Its effect on the slabs is untested.", "warnings": ["Nothing tests how far the two crystals would react in time, or whether this interface could be grown. Other faces, endings or oxygen contents can give very different values."], "caution": "Some of these results are doubtful; see the notes after them.", "substrate": {"formula": "CsPbBr3", "space_group": "Pm-3m", "lattice_lengths_A": [5.88, 5.88, 5.88], "face": "(100)", "cells_in_the_ending": 1, "outer_planes_before_relaxing": "PbBr₂, CsBr at 2.9 Å", "on_the_relaxed_bare_face": "each element's outermost atom lies at a depth of 0.0 Å for Pb, 0.3 Å for Br and 2.8 Å for Cs", "hse06_gap_eV": 0.8, "r2scan_rvv10_gap_without_spin_orbit_coupling_eV": 1.89, "spin_orbit_coupling_included": true, "bare_ionisation_energy_eV": 4.94, "bare_electron_affinity_eV": 4.14}, "film": {"formula": "Ga2O3", "space_group": "C2/m", "lattice_lengths_A": [12.235, 3.04, 5.807], "face": "(100)", "cells_in_the_ending": 1, "outer_planes_before_relaxing": "GaO₂, Ga at 1.0 Å, O₂ at 2.1 Å", "on_the_relaxed_bare_face": "each element's outermost atom lies at a depth of 0.0 Å for O and 0.3 Å for Ga", "note": "The lattice lengths are the unstrained crystal's, and the bare levels the strained film's.", "hse06_gap_eV": 4.17, "r2scan_rvv10_gap_without_spin_orbit_coupling_eV": 2.97, "spin_orbit_coupling_included": true, "bare_ionisation_energy_eV": 8.21, "bare_electron_affinity_eV": 4.05}, "fit": "2 cells of Ga₂O₃(100) on 1 of CsPbBr₃(100), with [010] along [010], in 34.6 Å² and 100 atoms; the film is strained by +1.3% and −3.3% in the plane and +1.2% along its normal", "values": {"valence_offset_eV": -2.94, "conduction_offset_eV": 0.43, "work_of_separation_J_per_m2": 0.46, "shortest_distance_across_A": 2.91, "interface_dipole_eV": 0.34, "alignment": "straddling (type I), with the lower conduction edge in CsPbBr₃ and the higher valence edge in CsPbBr₃"}, "standard_errors": {}, "definitions": {"valence_offset_eV": "The film's valence edge less the substrate's.", "conduction_offset_eV": "The film's conduction edge less the substrate's.", "work_of_separation_J_per_m2": "The energy to part the interface into two relaxed slabs, with the film still strained.", "shortest_distance_across_A": "The shortest distance between an atom of the substrate and one of the film.", "interface_dipole_eV": "How far joining raises the film's levels against the substrate's, from where a common vacuum level puts them."}, "search": ["the learned potential PET-MAD, with D3's dispersion, relaxed 32 placings of 2 pairs of endings, and has a work of separation of 0.44 J/m² for this one", "CsPbBr₃ ends, before relaxing and in one cell of its face, in PbBr₂, CsBr at 2.9 Å", "Ga₂O₃ ends, before relaxing and in one cell of its face, in GaO₂, Ga at 1.0 Å, O₂ at 2.1 Å"], "other_endings": ["in the same DFT with CsPbBr₃ ending in CsBr, PbBr₂ at 2.9 Å, which ranks 0.09 J/m² behind: valence offset −2.80 eV, conduction offset +0.57 eV, dipole +0.91 eV and work of separation 0.38 J/m², with a bare ionisation energy of 4.50 eV for CsPbBr₃ and Ga–Br nearest across (its joined cell's furthest atom, of Ga, moved 0.19 Å; less sure, for a field in a slab)"], "bonding": "shortest distance across 2.91 Å (Ga–Br, the film's atom first); contacts within 1.17 times their covalent radii and 0.7 Å of both atoms' shortest: none", "structure": {"cell_A": [[5.88, 0.0, 0.0], [0.0, 5.88, 0.0], [0.0, 0.0, 60.48]], "symbols": "Cs Br Pb Br Br Cs Br Pb Br Br Cs Br Pb Br Br Cs Br Pb Br Br O O Ga Ga O O Ga Ga O O O O Ga Ga O O Ga Ga O O O O Ga Ga O O Ga Ga O O O O Ga Ga O O Ga Ga O O O O Ga Ga O O Ga Ga O O O O Ga Ga O O Ga Ga O O O O Ga Ga O O Ga Ga O O O O Ga Ga O O Ga Ga O O", "substrate_atoms": 20, "positions_from_the_learned_potential_A": [[5.87, 5.88, 8.32], [2.91, 2.93, 7.67], [2.93, 2.94, 10.56], [5.87, 2.93, 10.76], [2.92, 5.88, 10.76], [0.0, 0.0, 13.64], [2.94, 2.94, 13.64], [2.94, 2.94, 16.58], [0.0, 2.94, 16.58], [2.94, 0.0, 16.58], [0.0, 0.0, 19.52], [2.94, 2.94, 19.52], [2.94, 2.94, 22.46], [0.0, 2.94, 22.46], [2.94, 0.0, 22.46], [0.01, 0.03, 25.43], [2.91, 2.94, 25.38], [3.03, 2.94, 28.32], [5.88, 2.97, 27.68], [2.91, 0.01, 27.84], [5.81, 0.27, 52.81], [5.81, 2.82, 52.79], [1.4, 1.54, 52.52], [5.81, 4.49, 51.94], [1.4, 4.5, 50.83], [1.4, 1.51, 50.63], [5.81, 1.55, 49.56], [4.34, 4.41, 48.88], [5.81, 3.18, 48.73], [5.81, 5.81, 48.66], [1.4, 4.6, 46.84], [4.34, 1.39, 46.74], [5.81, 0.15, 46.66], [1.4, 3.0, 45.86], [5.81, 3.04, 44.77], [5.81, 0.01, 44.72], [1.4, 0.05, 43.64], [5.81, 2.9, 42.83], [1.4, 1.66, 42.75], [1.4, 4.34, 42.66], [5.81, 3.12, 40.82], [5.81, 5.79, 40.73], [1.4, 4.55, 40.64], [5.81, 1.53, 39.84], [1.4, 1.57, 38.76], [1.4, 4.41, 38.71], [5.81, 4.45, 37.62], [4.34, 1.43, 36.82], [5.81, 0.18, 36.73], [5.81, 2.86, 36.64], [1.4, 1.65, 34.8], [4.34, 4.29, 34.73], [5.81, 3.06, 34.64], [1.41, 0.03, 33.89], [5.81, 0.07, 32.82], [5.82, 2.95, 32.67], [1.39, 2.97, 31.58], [5.81, 0.04, 30.93], [1.4, 4.62, 30.67], [1.4, 1.33, 30.65], [2.87, 0.27, 52.81], [2.87, 2.82, 52.79], [4.34, 1.54, 52.52], [2.87, 4.49, 51.94], [4.34, 4.5, 50.83], [4.34, 1.51, 50.63], [2.87, 1.55, 49.56], [1.4, 4.41, 48.88], [2.87, 3.18, 48.73], [2.87, 5.81, 48.66], [4.34, 4.6, 46.84], [1.4, 1.39, 46.74], [2.87, 0.15, 46.66], [4.34, 3.0, 45.86], [2.87, 3.04, 44.77], [2.87, 0.01, 44.72], [4.34, 0.05, 43.64], [2.87, 2.9, 42.83], [4.34, 1.66, 42.75], [4.34, 4.34, 42.66], [2.87, 3.12, 40.82], [2.87, 5.79, 40.73], [4.34, 4.55, 40.64], [2.87, 1.53, 39.84], [4.34, 1.57, 38.76], [4.34, 4.41, 38.71], [2.87, 4.45, 37.62], [1.4, 1.43, 36.82], [2.87, 0.18, 36.73], [2.87, 2.86, 36.64], [4.34, 1.65, 34.8], [1.4, 4.3, 34.73], [2.87, 3.06, 34.63], [4.33, 0.03, 33.89], [2.87, 0.07, 32.8], [2.87, 2.95, 32.66], [4.35, 2.97, 31.6], [2.87, 0.03, 30.88], [4.34, 4.61, 30.67], [4.34, 1.34, 30.64]], "relaxed_positions_A": [[5.87, 5.88, 8.32], [2.91, 2.93, 7.67], [2.93, 2.94, 10.56], [5.87, 2.93, 10.76], [2.92, 5.88, 10.76], [0.0, 0.0, 13.64], [2.94, 2.94, 13.64], [2.94, 2.94, 16.58], [0.0, 2.94, 16.58], [2.94, 0.0, 16.58], [0.0, 0.0, 19.52], [2.94, 2.94, 19.52], [2.94, 2.94, 22.46], [0.0, 2.94, 22.46], [2.94, 0.0, 22.46], [-0.01, 0.02, 25.34], [2.91, 2.95, 25.42], [2.99, 2.94, 28.28], [5.86, 2.96, 27.76], [2.9, 0.01, 27.93], [5.81, 0.27, 52.79], [5.81, 2.82, 52.77], [1.4, 1.54, 52.5], [5.81, 4.49, 51.92], [1.4, 4.5, 50.81], [1.41, 1.51, 50.61], [5.82, 1.55, 49.55], [4.35, 4.41, 48.86], [5.82, 3.18, 48.71], [5.82, 5.81, 48.64], [1.4, 4.59, 46.82], [4.34, 1.39, 46.73], [5.81, 0.14, 46.64], [1.4, 3.0, 45.84], [5.81, 3.04, 44.75], [5.81, 0.01, 44.7], [1.4, 0.05, 43.62], [5.81, 2.9, 42.82], [1.4, 1.66, 42.73], [1.4, 4.33, 42.64], [5.81, 3.12, 40.8], [5.81, 5.79, 40.71], [1.4, 4.55, 40.63], [5.81, 1.52, 39.82], [1.4, 1.56, 38.74], [1.4, 4.41, 38.69], [5.81, 4.45, 37.6], [4.34, 1.43, 36.8], [5.81, 0.18, 36.72], [5.81, 2.86, 36.63], [1.4, 1.65, 34.8], [4.34, 4.29, 34.72], [5.81, 3.06, 34.61], [1.41, 0.03, 33.86], [5.81, 0.06, 32.81], [5.82, 2.95, 32.67], [1.39, 2.97, 31.57], [5.81, 0.03, 30.92], [1.4, 4.62, 30.69], [1.4, 1.33, 30.67], [2.87, 0.27, 52.79], [2.87, 2.82, 52.77], [4.34, 1.54, 52.5], [2.87, 4.49, 51.92], [4.34, 4.5, 50.81], [4.35, 1.51, 50.61], [2.88, 1.55, 49.55], [1.41, 4.41, 48.86], [2.88, 3.18, 48.71], [2.88, 5.81, 48.64], [4.34, 4.59, 46.82], [1.4, 1.39, 46.73], [2.87, 0.14, 46.64], [4.34, 3.0, 45.84], [2.87, 3.04, 44.75], [2.87, 0.01, 44.7], [4.34, 0.05, 43.62], [2.87, 2.9, 42.82], [4.34, 1.66, 42.73], [4.34, 4.33, 42.64], [2.87, 3.12, 40.8], [2.87, 5.79, 40.71], [4.34, 4.55, 40.63], [2.87, 1.52, 39.82], [4.34, 1.56, 38.74], [4.34, 4.41, 38.69], [2.87, 4.45, 37.6], [1.4, 1.43, 36.8], [2.87, 0.18, 36.72], [2.87, 2.86, 36.63], [4.34, 1.65, 34.8], [1.41, 4.29, 34.72], [2.87, 3.06, 34.6], [4.33, 0.03, 33.87], [2.87, 0.06, 32.78], [2.87, 2.95, 32.66], [4.35, 2.97, 31.58], [2.87, 0.03, 30.84], [4.35, 4.61, 30.69], [4.35, 1.33, 30.66]], "largest_force_eV_per_A": 0.069}, "notes_on_the_results": {"warnings": ["The slab of CsPbBr₃ carries a field, by which its levels are put 0.17 eV higher at the interface than in its middle. The values are less sure for that.", "The comparison with measurements had no search of the whole zone, and took every spin–orbit shift from r²SCAN, so it doesn't test how the edges of CsPbBr₃ are found here."]}, "run_times": ["structure search with the learned potential PET-MAD and D3 (100 atoms): 220 s on 16 vCPUs (Intel Xeon).", "r²SCAN+rVV10 potentials and edges of a bulk crystal in our DFT code, 2 runs (5 to 10 atoms): 4 to 6 s each on 16 vCPUs (AMD EPYC).", "HSE06 band edges of a bulk crystal in our DFT code, 2 runs (5 to 10 atoms): 9 to 10 s each on 16 vCPUs (AMD EPYC).", "r²SCAN+rVV10 relaxation of a slab in our DFT code, 5 runs (20 to 100 atoms): 31 to 554 s each on 16 vCPUs (AMD EPYC, Intel Xeon).", "r²SCAN+rVV10 single point of a slab in our DFT code, 5 runs (20 to 100 atoms): 12 to 115 s each on 16 vCPUs (AMD EPYC, Intel Xeon).", "HSE06 band edges of CsPbBr₃, at listed points and over the zone, in our DFT code (5 atoms): 12 s on 16 vCPUs (Intel Xeon).", "HSE06 band edges of CsPbBr₃ over the zone, without and with spin–orbit coupling, each started from r²SCAN, in our DFT code (5 atoms): 129 s on 16 vCPUs (Intel Xeon).", "HSE06 band edges of Ga₂O₃, at listed points and over the zone, in our DFT code (10 atoms): 12 s on 16 vCPUs (Intel Xeon)."]}